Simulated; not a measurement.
{"material": "P6/mmm LaGa₂(0001) on P2₁ HfZrO₄(001) [ferroelectric hafnia (100)]", "family": "metals on semiconductors and insulators", "design": {"substrate": "HfZrO4 P2_1", "film": "LaGa2", "fit": 1}, "method": "One abrupt interface between two stoichiometric slabs in vacuum, at 0 K, with the film strained to the substrate. Indices are on the axes of each space group's standard setting. Each crystal was relaxed beforehand in r²SCAN+rVV10 in VASP. The learned potential PET-MAD ranked its faces and endings, and with D3 chose the arrangement, and but for magnetic metals and some other magnets set the film's thinning and inner displacements and each slab's far face, which DFT holds as they are. r²SCAN+rVV10 in our DFT code (PAW, 480 eV, dipole correction) relaxed up to 6 Å on each side of the interface, and the same atoms of each slab alone, for up to three pairs of endings. The values are those of the pair with the highest work of separation less the cost of its two cuts, which is the potential's less what the bare slabs gain in DFT. Band edges are those of the unstrained bulk crystals in HSE06, plus any spin–orbit shift from r²SCAN in VASP, lined up by the atoms' potentials in each slab's middle, and followed to the interface along any field there.", "check_against_measurements": {"summary": "The barriers were compared with published measurements on 249 pairs, whatever face was measured and with a pair's two barriers related by its measured gap, and were 0.45 eV off for electrons and 0.53 for holes (root mean square), with the largest misses on wide gaps. Their differences between two substrates under one metal beat predicting none, though for electrons only narrowly without the gaps of over 5 eV, but those between two metals on one substrate didn't: they were 0.44 eV off against 0.38, though 70% of those measured at 0.2 eV or more had the right sign. The works were compared with those of 62 pairs, mostly from liquid drops on ceramics or glass and then raised by 28% (the median by which the solid metals' calculated surface energies exceed their liquids' measured surface tensions), and were 0.76 J/m² too high on average, most of all on nitrides, SiC and diamond, and their differences were worse than predicting none (1.04 against 0.54 J/m²). The dipole is unchecked. Where two metals' barriers were calculated to differ by 0.65 eV or more, the measured difference was typically a third of that, so a ranking of metals is the calculation's, and may not hold in real contacts. The 25 electron barriers that were calculated at 0.6 eV or less, with 1.5 eV or more for holes, were 0.5 eV too low on average. About a fifth of the library was added after this comparison: most of its magnets, ordered alloys and semimetals, every crystal of over 24 atoms, and those with Pr, Nd or a noble gas. Eleven electron barriers with those metals, seven of them Cr's, were then 0.77 eV off, or 0.43 without Cr on BN, which was 2.2 eV too low. Three more were stopped unfinished.", "properties": {"electron barrier": {"bar": "missed, with an error in a change of substrate of 0.63 eV, against a bar of 0.40 and 1.31 for predicting no change", "least_change_taken_as_resolved": "0.65 eV"}, "hole barrier": {"bar": "missed, with an error in a change of substrate of 0.80 eV, against a bar of 0.40 and 1.71 for predicting no change", "least_change_taken_as_resolved": "0.8 eV"}}, "failed": {"a barrier's change between two metals on one substrate": "an error of 0.44 eV, against a bar of 0.40 and 0.38 for predicting no change", "work of separation": "an error in a change of 1.04 J/m², against a bar of 0.45 and 0.54 for predicting no change"}}, "known_limit": "Against measurements of liquid metals on crystals with a gap, this method's works of separation did worse than predicting no change. They are those of ideal, clean faces, and can be many times the measured ones, above all on diamond, SiC and nitrides.", "warnings": ["Under this face, HfZrO₄'s ordered cell has planes with unlike shares of Hf and Zr, where a random alloy's are alike. So its bare levels and the values belong to this ordering and ending, and needn't be the alloy's.", "HfZrO₄ is a small ordered cell, which stands for a crystal whose mixed atoms are usually disordered. Its gap and band edges may differ from a random one's by a few tenths of an eV.", "Nothing tests how far the two crystals would react in time, or whether this interface could be grown. Other faces, endings or oxygen contents can give very different values."], "caution": "Some of these results are doubtful; see the notes after them.", "substrate": {"formula": "HfZrO4", "space_group": "P2_1", "lattice_lengths_A": [5.039, 5.06, 5.247], "face": "(001)", "cells_in_the_ending": 1, "outer_planes_before_relaxing": "O, O at 0.5 Å, Zr at 1.1 Å, Zr at 1.4 Å (the cut goes through a plane of O₂, and leaves it partly filled, with O)", "on_the_relaxed_bare_face": "each element's outermost atom lies at a depth of 0.0 Å for O, 1.0 Å for Zr and 3.5 Å for Hf", "hse06_gap_eV": 5.72, "r2scan_rvv10_gap_without_spin_orbit_coupling_eV": 4.6, "spin_orbit_coupling_included": true, "bare_ionisation_energy_eV": 8.55, "bare_electron_affinity_eV": 2.83}, "film": {"formula": "LaGa2", "space_group": "P6/mmm", "lattice_lengths_A": [4.283, 4.283, 4.457], "face": "(0001)", "cells_in_the_ending": 1, "outer_planes_before_relaxing": "La, Ga₂ at 2.2 Å", "on_the_relaxed_bare_face": "each element's outermost atom lies at a depth of 0.0 Å for La and 2.0 Å for Ga", "note": "The lattice lengths are the unstrained crystal's, and the bare levels the strained film's.", "bare_work_function_eV": 3.39}, "fit": "5 cells of LaGa₂(0001) on 3 of HfZrO₄(001), with [1-100] along [110], in 76.5 Å² and 189 atoms; the film is strained by +0.1% and −3.8% in the plane and +2.1% along its normal", "values": {"electron_barrier_eV": 1.04, "hole_barrier_eV": 4.68, "work_of_separation_J_per_m2": 1.83, "shortest_distance_across_A": 2.26, "interface_dipole_eV": -0.48}, "standard_errors": {"work_of_separation_J_per_m2": 0.01, "electron_barrier_eV": 0.17, "hole_barrier_eV": 0.17, "interface_dipole_eV": 0.08, "shortest_distance_across_A": 0.09}, "definitions": {"electron_barrier_eV": "The substrate's conduction edge less the Fermi level.", "hole_barrier_eV": "The Fermi level less the substrate's valence edge.", "work_of_separation_J_per_m2": "The energy to part the interface into two relaxed slabs, with the film still strained.", "shortest_distance_across_A": "The shortest distance between an atom of the substrate and one of the film.", "interface_dipole_eV": "How far joining raises the film's levels against the substrate's, from where a common vacuum level puts them.", "standard_errors": "Rough allowances for tied endings, a field in a slab, charge in r²SCAN's bands or a semimetal's gap on the k-mesh. They aren't statistical, and leave out the method's own error."}, "search": ["the learned potential PET-MAD, with D3's dispersion, relaxed 32 placings of 4 pairs of endings, and has a work of separation of 2.06 J/m² for this one", "HfZrO₄ ends, before relaxing and in one cell of its face, in O, O at 0.5 Å, Zr at 1.1 Å, Zr at 1.4 Å (the cut goes through a plane of O₂, and leaves it partly filled, with O)", "LaGa₂ ends, before relaxing and in one cell of its face, in La, Ga₂ at 2.2 Å", "HfZrO₄'s indices are on its ordered cell's axes, and its (001) is the (100) face of its parent ferroelectric hafnia"], "other_endings": ["in the same DFT with HfZrO₄ ending in O, O at 0.5 Å, Hf at 1.0 Å, Hf at 1.4 Å (the cut goes through a plane of O₂, and leaves it partly filled, with O), which ranks 0.02 J/m² behind: electron barrier 0.69 eV, hole barrier 5.03 eV, dipole −0.32 eV and work of separation 1.82 J/m², with a bare ionisation energy of 8.74 eV for HfZrO₄ and La–O nearest across (its joined cell's furthest atom, of O, moved 1.12 Å)", "in the same DFT with HfZrO₄ ending in O, O at 0.5 Å, Hf at 1.0 Å, Hf at 1.4 Å (the cut goes through a plane of O₂, and leaves it partly filled, with O) and LaGa₂ ending in Ga₂, La at 2.2 Å, which ranks 0.96 J/m² behind: electron barrier 1.02 eV, hole barrier 4.70 eV, dipole +0.41 eV and work of separation 0.86 J/m², with a bare ionisation energy of 8.74 eV for HfZrO₄, a bare work function of 4.45 eV for LaGa₂ and Ga–O nearest across (its joined cell's furthest atom, of O, moved 0.70 Å)", "another pair of endings ties with the first, in this ranking or in the potential's alone, so its values could have come first"], "bonding": "shortest distance across 2.26 Å (La–O, the film's atom first); contacts within 1.17 times their covalent radii and 0.7 Å of both atoms' shortest: La–O 10.5 per nm² at 2.26–2.81 Å", "structure": {"cell_A": [[5.039, 5.06, 0.0], [-10.079, 5.06, 0.0], [0.0, 0.0, 48.0]], "symbols": "O O Hf Hf O O O O Zr Zr O O O O Hf Hf O O O O Zr Zr O O O O Hf Hf O O O O Zr Zr O O O O Hf Hf O O O O Zr Zr O O O O Hf Hf O O O O Zr Zr O O O O Hf Hf O O O O Zr Zr O O O O Hf Hf O O O O Zr Zr O O O O Hf Hf O O O O Zr Zr O O O O Hf Hf O O O O Zr Zr O O O O Hf Hf O O O O Zr Zr O O O O Hf Hf O O O O Zr Zr O O O O Hf Hf O O O O Zr Zr O O Ga Ga La Ga Ga La Ga Ga La Ga Ga La Ga Ga La Ga Ga La Ga Ga La Ga Ga La Ga Ga La Ga Ga La Ga Ga La Ga Ga La Ga Ga La Ga Ga La Ga Ga La", "substrate_atoms": 144, "positions_from_the_learned_potential_A": [[0.01, 6.28, 7.32], [-7.59, 3.9, 7.51], [-3.83, 7.56, 8.25], [-6.27, 5.09, 8.43], [-2.33, 6.63, 9.11], [-4.94, 8.83, 9.35], [-4.94, 6.31, 9.9], [-7.3, 4.21, 10.24], [-1.21, 7.57, 10.86], [-8.89, 5.07, 11.15], [-2.87, 6.83, 11.74], [-5.22, 3.79, 12.17], [-0.2, 6.32, 12.48], [-7.91, 4.34, 12.96], [-3.88, 7.58, 13.48], [-6.21, 5.05, 13.81], [-2.18, 6.87, 14.33], [-4.84, 8.84, 14.86], [-4.85, 6.31, 15.03], [-7.18, 4.36, 15.57], [-1.18, 7.57, 16.1], [-8.9, 5.04, 16.43], [-2.9, 6.89, 16.96], [-5.24, 3.78, 17.51], [-0.21, 6.31, 17.68], [-7.91, 4.34, 18.2], [-3.88, 7.58, 18.72], [-6.21, 5.05, 19.06], [-2.18, 6.87, 19.58], [-4.84, 8.84, 20.11], [-4.85, 6.31, 20.28], [-7.18, 4.36, 20.82], [-1.18, 7.57, 21.35], [-8.9, 5.04, 21.68], [-2.9, 6.89, 22.21], [-5.21, 3.79, 22.75], [-0.21, 6.32, 22.99], [-7.87, 4.28, 23.47], [-3.86, 7.58, 23.96], [-6.23, 5.06, 24.28], [-2.31, 6.69, 24.99], [-4.86, 8.85, 25.33], [-4.92, 6.35, 25.59], [-7.23, 4.24, 26.12], [-1.14, 7.66, 26.66], [-8.92, 4.95, 26.94], [-2.71, 6.63, 27.64], [-4.86, 3.98, 27.83], [-5.03, 6.28, 7.32], [2.49, 3.9, 7.51], [1.21, 2.5, 8.25], [3.81, 5.09, 8.43], [-7.37, 6.63, 9.11], [0.1, 3.77, 9.35], [0.1, 1.25, 9.9], [2.78, 4.21, 10.24], [-6.25, 7.57, 10.86], [1.19, 5.07, 11.15], [-7.91, 6.83, 11.74], [-5.22, 8.85, 12.17], [-5.24, 6.32, 12.48], [2.17, 4.34, 12.96], [1.16, 2.52, 13.48], [3.87, 5.05, 13.81], [-7.22, 6.87, 14.33], [0.2, 3.78, 14.86], [0.19, 1.25, 15.03], [2.89, 4.36, 15.57], [-6.22, 7.57, 16.1], [1.18, 5.04, 16.43], [-7.94, 6.89, 16.96], [-5.24, 8.84, 17.51], [-5.25, 6.31, 17.68], [2.17, 4.34, 18.2], [1.16, 2.52, 18.72], [3.87, 5.05, 19.06], [-7.22, 6.87, 19.58], [0.2, 3.78, 20.11], [0.19, 1.25, 20.28], [2.9, 4.36, 20.82], [-6.22, 7.57, 21.35], [1.18, 5.04, 21.68], [-7.94, 6.89, 22.21], [-5.21, 8.85, 22.77], [-5.24, 6.32, 22.97], [2.23, 4.31, 23.48], [1.18, 2.54, 23.97], [3.88, 5.06, 24.32], [-7.28, 6.81, 24.89], [0.22, 3.81, 25.29], [0.21, 1.24, 25.68], [2.9, 4.29, 26.22], [-6.26, 7.62, 26.6], [1.25, 5.24, 26.89], [-7.5, 6.46, 27.65], [-5.03, 8.58, 28.01], [0.01, 1.22, 7.32], [-2.55, 3.9, 7.51], [-3.83, 2.5, 8.25], [-1.23, 5.09, 8.43], [-2.33, 1.57, 9.11], [-4.94, 3.77, 9.35], [0.1, 6.31, 9.9], [-2.26, 4.21, 10.24], [-1.21, 2.51, 10.86], [-3.85, 5.07, 11.15], [-2.87, 1.77, 11.74], [-0.18, 3.79, 12.17], [-0.2, 1.26, 12.48], [-2.87, 4.34, 12.96], [-3.88, 2.52, 13.48], [-1.17, 5.05, 13.81], [-2.18, 1.8, 14.33], [-4.84, 3.78, 14.86], [0.19, 6.31, 15.03], [-2.15, 4.36, 15.57], [-1.18, 2.51, 16.1], [-3.86, 5.04, 16.43], [-2.9, 1.83, 16.96], [-0.2, 3.78, 17.51], [-0.21, 1.25, 17.68], [-2.87, 4.34, 18.2], [-3.88, 2.52, 18.72], [-1.17, 5.05, 19.06], [-2.18, 1.8, 19.58], [-4.84, 3.78, 20.11], [0.19, 6.31, 20.28], [-2.14, 4.36, 20.82], [-1.18, 2.51, 21.35], [-3.86, 5.04, 21.68], [-2.9, 1.83, 22.21], [-0.17, 3.79, 22.75], [-0.22, 1.27, 23.01], [-2.81, 4.27, 23.48], [-3.84, 2.52, 23.96], [-1.14, 5.03, 24.3], [-2.28, 1.67, 25.02], [-4.88, 3.8, 25.26], [0.14, 6.36, 25.62], [-2.12, 4.18, 26.12], [-1.05, 2.52, 26.69], [-3.73, 5.14, 26.67], [-2.45, 1.54, 27.88], [0.16, 3.79, 27.81], [0.43, 1.72, 40.68], [-1.91, 2.41, 40.68], [3.8, 5.11, 38.68], [0.43, 1.73, 36.47], [-1.91, 2.42, 36.47], [3.8, 5.1, 34.25], [0.45, 1.75, 32.2], [-1.9, 2.38, 31.88], [3.87, 5.16, 29.68], [-2.6, 4.75, 40.68], [-4.93, 5.45, 40.68], [-4.26, 3.09, 38.68], [-2.6, 4.76, 36.47], [-4.93, 5.46, 36.47], [-4.28, 3.11, 34.22], [-2.59, 4.77, 32.08], [-4.9, 5.44, 31.73], [-4.1, 2.83, 29.7], [1.44, 5.76, 40.68], [-0.9, 6.46, 40.68], [-0.23, 4.1, 38.68], [1.43, 5.78, 36.47], [-0.9, 6.47, 36.47], [-0.25, 4.11, 34.27], [1.44, 5.79, 32.21], [-0.93, 6.51, 31.79], [-0.2, 4.11, 30.04], [-5.62, 7.79, 40.68], [2.12, 3.42, 40.68], [-7.29, 6.12, 38.68], [-5.62, 7.8, 36.47], [2.12, 3.43, 36.47], [-7.27, 6.11, 34.25], [-5.6, 7.8, 32.15], [2.17, 3.47, 31.85], [-7.35, 6.18, 29.94], [-6.63, 3.74, 40.68], [-3.92, 9.5, 40.68], [-3.26, 7.13, 38.68], [-6.63, 3.75, 36.47], [-3.93, 9.5, 36.47], [-3.25, 7.13, 34.22], [-6.62, 3.78, 32.07], [-3.95, 9.54, 31.86], [-3.38, 7.34, 29.76]], "relaxed_positions_A": [[0.01, 6.28, 7.32], [-7.59, 3.9, 7.51], [-3.83, 7.56, 8.25], [-6.27, 5.09, 8.43], [-2.33, 6.63, 9.11], [-4.94, 8.83, 9.35], [-4.94, 6.31, 9.9], [-7.3, 4.21, 10.24], [-1.21, 7.57, 10.86], [-8.89, 5.07, 11.15], [-2.87, 6.83, 11.74], [-5.22, 3.79, 12.17], [-0.2, 6.32, 12.48], [-7.91, 4.34, 12.96], [-3.88, 7.58, 13.48], [-6.21, 5.05, 13.81], [-2.18, 6.87, 14.33], [-4.84, 8.84, 14.86], [-4.85, 6.31, 15.03], [-7.18, 4.36, 15.57], [-1.18, 7.57, 16.1], [-8.9, 5.04, 16.43], [-2.9, 6.89, 16.96], [-5.24, 3.78, 17.51], [-0.21, 6.31, 17.68], [-7.91, 4.34, 18.2], [-3.88, 7.58, 18.72], [-6.21, 5.05, 19.06], [-2.18, 6.87, 19.58], [-4.84, 8.84, 20.11], [-4.85, 6.31, 20.28], [-7.18, 4.36, 20.82], [-1.18, 7.57, 21.35], [-8.9, 5.04, 21.68], [-2.9, 6.89, 22.21], [-5.23, 3.79, 22.7], [-0.2, 6.31, 22.98], [-7.9, 4.29, 23.44], [-3.88, 7.58, 23.98], [-6.26, 5.06, 24.3], [-2.33, 6.7, 24.96], [-4.87, 8.85, 25.31], [-4.94, 6.36, 25.57], [-7.23, 4.29, 26.09], [-1.14, 7.71, 26.7], [-8.95, 4.95, 26.98], [-2.77, 6.72, 27.61], [-4.84, 3.98, 27.81], [-5.03, 6.28, 7.32], [2.49, 3.9, 7.51], [1.21, 2.5, 8.25], [3.81, 5.09, 8.43], [-7.37, 6.63, 9.11], [0.1, 3.77, 9.35], [0.1, 1.25, 9.9], [2.78, 4.21, 10.24], [-6.25, 7.57, 10.86], [1.19, 5.07, 11.15], [-7.91, 6.83, 11.74], [-5.22, 8.85, 12.17], [-5.24, 6.32, 12.48], [2.17, 4.34, 12.96], [1.16, 2.52, 13.48], [3.87, 5.05, 13.81], [-7.22, 6.87, 14.33], [0.2, 3.78, 14.86], [0.19, 1.25, 15.03], [2.89, 4.36, 15.57], [-6.22, 7.57, 16.1], [1.18, 5.04, 16.43], [-7.94, 6.89, 16.96], [-5.24, 8.84, 17.51], [-5.25, 6.31, 17.68], [2.17, 4.34, 18.2], [1.16, 2.52, 18.72], [3.87, 5.05, 19.06], [-7.22, 6.87, 19.58], [0.2, 3.78, 20.11], [0.19, 1.25, 20.28], [2.9, 4.36, 20.82], [-6.22, 7.57, 21.35], [1.18, 5.04, 21.68], [-7.94, 6.89, 22.21], [-5.23, 8.85, 22.73], [-5.24, 6.31, 22.95], [2.2, 4.33, 23.45], [1.15, 2.53, 23.97], [3.86, 5.06, 24.33], [-7.27, 6.85, 24.83], [0.22, 3.82, 25.26], [0.23, 1.24, 25.63], [2.91, 4.35, 26.19], [-6.28, 7.64, 26.6], [1.24, 5.25, 26.91], [-7.52, 6.46, 27.62], [-5.13, 8.55, 28.05], [0.01, 1.22, 7.32], [-2.55, 3.9, 7.51], [-3.83, 2.5, 8.25], [-1.23, 5.09, 8.43], [-2.33, 1.57, 9.11], [-4.94, 3.77, 9.35], [0.1, 6.31, 9.9], [-2.26, 4.21, 10.24], [-1.21, 2.51, 10.86], [-3.85, 5.07, 11.15], [-2.87, 1.77, 11.74], [-0.18, 3.79, 12.17], [-0.2, 1.26, 12.48], [-2.87, 4.34, 12.96], [-3.88, 2.52, 13.48], [-1.17, 5.05, 13.81], [-2.18, 1.8, 14.33], [-4.84, 3.78, 14.86], [0.19, 6.31, 15.03], [-2.15, 4.36, 15.57], [-1.18, 2.51, 16.1], [-3.86, 5.04, 16.43], [-2.9, 1.83, 16.96], [-0.2, 3.78, 17.51], [-0.21, 1.25, 17.68], [-2.87, 4.34, 18.2], [-3.88, 2.52, 18.72], [-1.17, 5.05, 19.06], [-2.18, 1.8, 19.58], [-4.84, 3.78, 20.11], [0.19, 6.31, 20.28], [-2.14, 4.36, 20.82], [-1.18, 2.51, 21.35], [-3.86, 5.04, 21.68], [-2.9, 1.83, 22.21], [-0.19, 3.79, 22.71], [-0.22, 1.25, 22.97], [-2.83, 4.29, 23.45], [-3.86, 2.52, 23.98], [-1.16, 5.03, 24.33], [-2.26, 1.7, 24.96], [-4.87, 3.82, 25.23], [0.12, 6.38, 25.64], [-2.12, 4.21, 26.1], [-1.02, 2.49, 26.71], [-3.71, 5.17, 26.67], [-2.52, 1.62, 27.83], [0.1, 3.83, 27.81], [0.44, 1.74, 40.82], [-1.9, 2.44, 40.81], [3.81, 5.14, 38.82], [0.43, 1.75, 36.61], [-1.9, 2.45, 36.6], [3.8, 5.13, 34.35], [0.46, 1.78, 32.26], [-1.88, 2.44, 31.97], [3.89, 5.17, 29.75], [-2.59, 4.78, 40.82], [-4.92, 5.47, 40.81], [-4.26, 3.11, 38.82], [-2.59, 4.79, 36.61], [-4.93, 5.48, 36.6], [-4.27, 3.12, 34.33], [-2.58, 4.8, 32.21], [-4.89, 5.49, 31.81], [-4.08, 2.87, 29.72], [1.44, 5.79, 40.82], [-0.89, 6.49, 40.81], [-0.22, 4.12, 38.82], [1.44, 5.8, 36.61], [-0.89, 6.49, 36.6], [-0.23, 4.13, 34.35], [1.45, 5.82, 32.25], [-0.91, 6.54, 31.94], [-0.21, 4.17, 30.02], [-5.61, 7.82, 40.82], [2.13, 3.45, 40.81], [-7.28, 6.15, 38.82], [-5.61, 7.83, 36.61], [2.13, 3.46, 36.6], [-7.28, 6.14, 34.35], [-5.58, 7.84, 32.22], [2.17, 3.49, 31.93], [-7.31, 6.23, 29.9], [-6.62, 3.77, 40.82], [-3.92, 9.52, 40.81], [-3.25, 7.16, 38.82], [-6.62, 3.78, 36.61], [-3.92, 9.53, 36.6], [-3.24, 7.16, 34.32], [-6.6, 3.82, 32.17], [-3.92, 9.57, 31.98], [-3.32, 7.37, 29.79]], "largest_force_eV_per_A": 0.051}, "notes_on_the_results": {"warnings": ["HfZrO₄'s bare levels, and so the dipole, are those of its partly filled plane, and may be far from a real surface's. So may the line-up, where the crystals hardly bond."]}, "run_times": ["structure search with the learned potential PET-MAD and D3 (189 atoms): 479 s on 16 vCPUs (AMD EPYC).", "r²SCAN+rVV10 potentials and edges of a bulk crystal in our DFT code (12 atoms): 9 s on 16 vCPUs (AMD EPYC).", "HSE06 band edges of a bulk crystal in our DFT code (12 atoms): 15 s on 16 vCPUs (Intel Xeon).", "r²SCAN+rVV10 relaxation of a slab in our DFT code, 4 runs (144 to 189 atoms): 212 to 1,625 s each on 16 vCPUs (AMD EPYC, Intel Xeon).", "r²SCAN+rVV10 single point of a slab in our DFT code, 2 runs (189 atoms): 577 to 1,044 s each on 60 vCPUs (AMD EPYC, Intel Xeon).", "r²SCAN+rVV10 single point of a slab in our DFT code, 2 runs (144 atoms): 347 to 459 s each on 16 vCPUs (AMD EPYC, Intel Xeon).", "r²SCAN+rVV10 relaxation of a slab in our DFT code, 4 runs (45 to 189 atoms): 335 to 9,441 s each on 16 vCPUs (AMD EPYC, Intel Xeon).", "r²SCAN+rVV10 single point of a slab in our DFT code, 2 runs (45 atoms): 189 to 242 s each on 16 vCPUs (AMD EPYC, Intel Xeon).", "r²SCAN+rVV10 single point of a slab in our DFT code (189 atoms): 3,665 s on 60 vCPUs (Intel Xeon)."]}